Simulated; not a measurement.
{"material": "F-43m ZrCoBi(110) on Pnma GdAlO₃(001)", "family": "junctions of semiconductors and insulators", "design": {"substrate": "GdAlO3", "film": "ZrCoBi", "fit": 1}, "method": "One abrupt interface between two stoichiometric slabs in vacuum, at 0 K, with the film strained to the substrate. Indices are on the axes of each space group's standard setting. Each crystal was relaxed beforehand in r²SCAN+rVV10 in VASP. The learned potential PET-MAD ranked its faces and endings, and with D3 chose the arrangement, and but for magnetic metals and some other magnets set the film's thinning and inner displacements and each slab's far face, which DFT holds as they are. r²SCAN+rVV10 in our DFT code (PAW, 480 eV, dipole correction) relaxed up to 6 Å on each side of the interface, and the same atoms of each slab alone, for up to three pairs of endings. The values are those of the pair with the highest work of separation less the cost of its two cuts, which is the potential's less what the bare slabs gain in DFT. Band edges are those of the unstrained bulk crystals in HSE06, plus any spin–orbit shift from r²SCAN in VASP, lined up by the atoms' potentials in each slab's middle, and followed to the interface along any field there.", "check_against_measurements": {"summary": "The valence offsets were compared with published measurements on 103 pairs, whatever face was measured, and the conduction offsets on 40, many of them derived from measured gaps. They were 0.91 and 0.93 eV off (root mean square). Half of the valence offsets were within 0.38 eV, but 19 missed by over 1 eV, and the worst by 3.9 eV. Sorted afterwards, those with a face that is said to be made neutral by a partly filled plane, or with a warning of a field, did no better than predicting no change, and those with a gap of over 6 eV were about 1.2 eV off. The work and the dipole are unchecked. About a fifth of the library was added after this comparison: most of its magnets, ordered alloys and semimetals, every crystal of over 24 atoms, and those with Pr, Nd or a noble gas.", "properties": {"valence offset": {"bar": "missed, with a mean error in a change of 0.92 eV, against a bar of 0.35 and 1.76 for predicting no change", "least_change_taken_as_resolved": "0.95 eV"}, "conduction offset": {"bar": "missed, with a mean error in a change of 0.70 eV, against a bar of 0.35 and 1.42 for predicting no change", "least_change_taken_as_resolved": "0.95 eV"}}}, "known_limit": "Where our DFT code holds a lanthanide's 4f shell in the core, it uses pslibrary's PAW files with an added f projector. That projector was set by agreement with VASP, so a repeat in VASP isn't wholly independent. Our DFT code often warns that a k-mesh, which is shifted off Γ, lacks the crystal's symmetry. For 107 bulk crystals with that warning, the HSE06 gaps were within 0.1 eV of VASP's. Its effect on the slabs is untested.", "warnings": ["The 4f electrons of Gd are held in the core, as for a trivalent atom, by pslibrary's PAW files with an added f projector that was set by agreement with VASP.", "Nothing tests how far the two crystals would react in time, or whether this interface could be grown. Other faces, endings or oxygen contents can give very different values."], "caution": "Some of these results are doubtful; see the notes after them.", "substrate": {"formula": "GdAlO3", "space_group": "Pnma", "lattice_lengths_A": [5.278, 7.403, 5.214], "face": "(001)", "cells_in_the_ending": 1, "outer_planes_before_relaxing": "O, O at 0.4 Å, O at 1.1 Å, Gd₂Al₂ at 1.5 Å (the cut goes through a plane of O₂, and leaves it partly filled, with O)", "on_the_relaxed_bare_face": "each element's outermost atom lies at a depth of 0.0 Å for O, 0.9 Å for Gd and 0.9 Å for Al", "hse06_gap_eV": 6.84, "r2scan_rvv10_gap_without_spin_orbit_coupling_eV": 5.81, "spin_orbit_coupling_included": true, "bare_ionisation_energy_eV": 8.02, "bare_electron_affinity_eV": 1.19}, "film": {"formula": "ZrCoBi", "space_group": "F-43m", "lattice_lengths_A": [6.167, 6.167, 6.167], "face": "(110)", "cells_in_the_ending": 1, "outer_planes_before_relaxing": "ZrCoBi, ZrCoBi at 2.2 Å", "on_the_relaxed_bare_face": "each element's outermost atom lies at a depth of 0.0 Å for Bi, 0.4 Å for Zr and 0.5 Å for Co", "note": "The lattice lengths are the unstrained crystal's, and the bare levels the strained film's.", "hse06_gap_eV": 1.3, "r2scan_rvv10_gap_without_spin_orbit_coupling_eV": 1.14, "spin_orbit_coupling_included": true, "bare_ionisation_energy_eV": 4.47, "bare_electron_affinity_eV": 3.18}, "fit": "3 cells of ZrCoBi(110) on 2 of GdAlO₃(001), with [1-1-2] along [010], in 78.1 Å² and 239 atoms; the film is strained by −1.2% and −2.0% in the plane and +1.4% along its normal", "values": {"valence_offset_eV": 3.53, "conduction_offset_eV": -2.02, "work_of_separation_J_per_m2": 1.51, "shortest_distance_across_A": 1.9, "interface_dipole_eV": -0.03, "alignment": "straddling (type I), with the lower conduction edge in ZrCoBi and the higher valence edge in ZrCoBi"}, "standard_errors": {}, "definitions": {"valence_offset_eV": "The film's valence edge less the substrate's.", "conduction_offset_eV": "The film's conduction edge less the substrate's.", "work_of_separation_J_per_m2": "The energy to part the interface into two relaxed slabs, with the film still strained.", "shortest_distance_across_A": "The shortest distance between an atom of the substrate and one of the film.", "interface_dipole_eV": "How far joining raises the film's levels against the substrate's, from where a common vacuum level puts them."}, "search": ["the learned potential PET-MAD, with D3's dispersion, relaxed 48 placings of 2 pairs of endings, and has a work of separation of 1.59 J/m² for this one", "GdAlO₃ ends, before relaxing and in one cell of its face, in O, O at 0.4 Å, O at 1.1 Å, Gd₂Al₂ at 1.5 Å (the cut goes through a plane of O₂, and leaves it partly filled, with O)", "ZrCoBi ends, before relaxing and in one cell of its face, in ZrCoBi, ZrCoBi at 2.2 Å", "the potential has no spin, and was given Y in place of Gd"], "other_endings": ["in the same DFT with GdAlO₃ ending in O₂, O at 0.7 Å, Gd₂Al₂ at 1.1 Å, O at 1.5 Å, which ranks 0.10 J/m² behind: valence offset +3.39 eV, conduction offset −2.15 eV, dipole +0.21 eV and work of separation 1.28 J/m², with a bare ionisation energy of 7.66 eV for GdAlO₃ and Co–O nearest across (its joined cell's furthest atom, of Gd, moved 0.53 Å; less sure, for states deep in a bare slab's gap)"], "bonding": "shortest distance across 1.90 Å (Co–O, the film's atom first); contacts within 1.17 times their covalent radii and 0.7 Å of both atoms' shortest: Co–O 2.6 per nm² at 1.90–2.15 Å, Zr–O 3.8 per nm² at 2.04–2.32 Å, Co–Gd 1.3 per nm² at 2.90 Å, Bi–Gd 5.1 per nm² at 3.23–3.86 Å", "structure": {"cell_A": [[0.0, 7.403, 0.0], [-10.556, 0.0, 0.0], [0.0, 0.0, 56.0]], "symbols": "O O O Gd Al Al Gd O O O O O O Gd Al Al Gd O O O O O O Gd Al Al Gd O O O O O O Gd Al Al Gd O O O O O O Gd Al Al Gd O O O O O O Gd Al Al Gd O O O O O O Gd Al Al Gd O O O O O O Gd Al Al Gd O O O O O O Gd Al Al Gd O O O O O O Gd Al Al Gd O O O O O O Gd Al Al Gd O O O O O O Gd Al Al Gd O O O O O O Gd Al Al Gd O O O O O O Gd Al Al Gd O O O Zr Co Bi Zr Co Bi Zr Co Bi Zr Co Bi Zr Co Bi Zr Co Bi Zr Co Bi Zr Co Bi Zr Co Bi Zr Co Bi Zr Co Bi Zr Co Bi Zr Co Bi Zr Co Bi Zr Co Bi Zr Co Bi Zr Co Bi Zr Co Bi Zr Co Bi Zr Co Bi Zr Co Bi Zr Co Bi Zr Co Bi Zr Co Bi Zr Co Bi Zr Co Bi Zr Co Bi Zr Co Bi Zr Co Bi Zr Co Bi Zr Co Bi Zr Co Bi Zr Co Bi", "substrate_atoms": 140, "positions_from_the_learned_potential_A": [[-1.9, 0.11, 7.03], [-3.59, 3.63, 7.11], [-5.14, 5.65, 7.62], [-2.55, 1.99, 8.0], [-5.62, 7.35, 8.06], [-5.09, 3.82, 8.1], [-2.82, 5.68, 7.94], [-0.11, 1.84, 8.23], [-1.51, 4.01, 8.98], [-1.42, 6.98, 9.42], [-4.2, 3.96, 9.68], [-4.08, 7.17, 9.41], [-2.72, 1.87, 10.23], [-0.19, 5.56, 10.62], [-2.64, 7.4, 10.67], [-2.63, 3.71, 10.67], [-5.05, 1.84, 10.67], [-2.56, 5.53, 11.12], [-1.08, 3.4, 11.71], [-1.15, 0.36, 11.82], [-3.72, 3.37, 12.19], [-3.79, 0.31, 12.12], [-5.2, 5.55, 12.86], [-2.42, 1.85, 13.21], [-5.28, 0.0, 13.26], [-5.28, 3.7, 13.26], [-2.85, 5.55, 13.31], [-0.08, 1.85, 13.66], [-1.51, 4.0, 14.38], [-1.51, 7.1, 14.38], [-4.15, 4.0, 14.75], [-4.15, 7.1, 14.75], [-2.72, 1.85, 15.47], [-0.22, 5.55, 15.82], [-2.64, 0.0, 15.87], [-2.64, 3.7, 15.87], [-5.06, 1.85, 15.92], [-2.56, 5.55, 16.26], [-1.13, 3.4, 16.98], [-1.13, 0.3, 16.98], [-3.77, 3.4, 17.35], [-3.77, 0.3, 17.35], [-5.2, 5.55, 18.08], [-2.42, 1.85, 18.42], [-5.28, 0.0, 18.47], [-5.28, 3.7, 18.47], [-2.85, 5.55, 18.52], [-0.08, 1.85, 18.87], [-1.59, 4.01, 19.48], [-1.57, 7.1, 19.53], [-4.2, 3.98, 20.04], [-4.19, 7.1, 20.04], [-2.82, 1.85, 20.68], [-0.29, 5.56, 20.88], [-2.64, 0.02, 21.1], [-2.63, 3.67, 21.05], [-5.07, 1.9, 21.09], [-2.61, 5.52, 21.48], [-0.99, 3.44, 21.84], [-1.04, 0.18, 22.0], [-3.77, 3.39, 22.84], [-3.67, 0.31, 22.76], [-5.24, 5.61, 23.5], [-2.32, 1.89, 24.03], [-5.25, 0.08, 23.59], [-5.43, 3.65, 23.79], [-2.82, 5.46, 23.68], [-0.04, 1.84, 23.72], [-1.49, 3.94, 24.36], [-1.5, 7.06, 24.57], [-7.18, 0.11, 7.03], [-8.87, 3.63, 7.11], [-10.42, 5.65, 7.62], [-7.83, 1.99, 8.0], [-0.34, 7.35, 8.06], [-10.37, 3.82, 8.1], [-8.1, 5.68, 7.94], [-5.38, 1.84, 8.23], [-6.79, 4.01, 8.98], [-6.7, 6.98, 9.42], [-9.48, 3.96, 9.68], [-9.36, 7.17, 9.41], [-8.0, 1.87, 10.23], [-5.47, 5.56, 10.62], [-7.92, 7.4, 10.67], [-7.91, 3.71, 10.67], [-10.33, 1.84, 10.67], [-7.84, 5.53, 11.12], [-6.36, 3.4, 11.71], [-6.43, 0.36, 11.82], [-9.0, 3.37, 12.19], [-9.07, 0.31, 12.12], [-10.47, 5.55, 12.86], [-7.7, 1.85, 13.21], [0.0, 0.0, 13.26], [0.0, 3.7, 13.26], [-8.13, 5.55, 13.31], [-5.36, 1.85, 13.66], [-6.79, 4.0, 14.38], [-6.79, 7.1, 14.38], [-9.43, 4.0, 14.75], [-9.43, 7.1, 14.75], [-8.0, 1.85, 15.47], [-5.49, 5.55, 15.82], [-7.92, 0.0, 15.87], [-7.92, 3.7, 15.87], [-10.34, 1.85, 15.92], [-7.84, 5.55, 16.26], [-6.41, 3.4, 16.98], [-6.41, 0.3, 16.98], [-9.05, 3.4, 17.35], [-9.05, 0.3, 17.35], [-10.47, 5.55, 18.08], [-7.7, 1.85, 18.42], [0.0, 0.0, 18.47], [0.0, 3.7, 18.47], [-8.13, 5.55, 18.52], [-5.36, 1.85, 18.87], [-6.78, 4.02, 19.59], [-6.78, 7.09, 19.59], [-9.41, 4.02, 19.99], [-9.42, 7.09, 19.95], [-7.95, 1.87, 20.63], [-5.5, 5.53, 21.03], [-7.87, 0.02, 21.06], [-7.88, 3.69, 21.11], [-10.26, 1.77, 21.11], [-7.74, 5.56, 21.47], [-6.33, 3.45, 22.21], [-6.37, 0.3, 22.24], [-8.91, 3.42, 22.73], [-8.97, 0.34, 22.47], [-10.3, 5.5, 23.09], [-8.25, 1.76, 24.13], [-10.55, 7.32, 23.52], [-0.08, 3.7, 23.36], [-8.11, 5.57, 23.63], [-5.38, 1.75, 24.38], [-7.11, 3.86, 24.93], [-9.19, 7.17, 24.78], [-1.4, 6.85, 48.58], [-2.29, 1.9, 48.52], [-3.15, 4.42, 48.97], [-1.43, 3.11, 46.6], [-2.28, 5.62, 46.54], [-3.19, 0.65, 46.44], [-1.41, 6.84, 44.29], [-2.3, 1.89, 44.29], [-3.17, 4.39, 44.34], [-1.42, 3.13, 42.12], [-2.3, 5.59, 42.12], [-10.21, 5.61, 42.12], [-4.93, 1.9, 39.91], [-2.3, 1.89, 39.91], [-3.17, 4.38, 39.91], [-1.42, 3.13, 37.69], [-2.3, 5.59, 37.69], [-10.21, 5.61, 37.69], [-1.42, 6.83, 35.48], [-2.3, 1.89, 35.48], [-3.17, 4.38, 35.48], [-1.42, 3.13, 33.27], [-2.3, 5.59, 33.27], [-10.21, 5.61, 33.27], [-1.41, 6.84, 31.08], [-2.3, 1.9, 31.11], [-3.19, 4.38, 31.09], [-1.44, 3.16, 28.93], [-2.32, 5.61, 28.93], [-10.23, 5.64, 28.85], [-1.42, 6.98, 26.61], [-2.4, 1.88, 26.84], [-3.17, 4.42, 26.69], [-8.44, 4.39, 48.58], [-9.33, 6.84, 48.52], [-10.19, 1.95, 48.97], [-8.46, 0.64, 46.6], [-9.32, 3.15, 46.54], [-10.23, 5.58, 46.44], [-8.45, 4.38, 44.29], [-9.33, 6.83, 44.29], [-10.2, 1.92, 44.34], [-8.45, 0.66, 42.12], [-9.34, 3.12, 42.12], [-6.69, 3.14, 42.12], [-1.42, 6.83, 39.91], [-9.34, 6.83, 39.91], [-10.21, 1.91, 39.91], [-8.45, 0.66, 37.69], [-9.34, 3.12, 37.69], [-6.69, 3.14, 37.69], [-8.45, 4.36, 35.48], [-9.34, 6.83, 35.48], [-10.21, 1.91, 35.48], [-8.45, 0.66, 33.27], [-9.34, 3.12, 33.27], [-6.69, 3.14, 33.27], [-8.45, 4.38, 31.07], [-9.33, 6.83, 31.07], [-10.19, 1.91, 31.07], [-8.45, 0.65, 28.81], [-9.29, 3.17, 28.93], [-6.65, 3.1, 28.87], [-8.37, 4.35, 26.77], [-9.32, 6.76, 26.61], [-10.25, 2.08, 26.71], [-4.92, 1.92, 48.58], [-5.81, 4.37, 48.52], [-6.67, 6.88, 48.97], [-4.95, 5.58, 46.6], [-5.8, 0.68, 46.54], [-6.71, 3.12, 46.44], [-4.93, 1.91, 44.29], [-5.82, 4.36, 44.29], [-6.69, 6.85, 44.34], [-4.93, 5.6, 42.12], [-5.82, 0.66, 42.12], [-3.17, 0.68, 42.12], [-8.45, 4.36, 39.91], [-5.82, 4.36, 39.91], [-6.69, 6.85, 39.91], [-4.93, 5.6, 37.69], [-5.82, 0.66, 37.69], [-3.17, 0.68, 37.69], [-4.93, 1.9, 35.48], [-5.82, 4.36, 35.48], [-6.69, 6.85, 35.48], [-4.93, 5.6, 33.27], [-5.82, 0.66, 33.27], [-3.17, 0.68, 33.27], [-4.94, 1.89, 31.09], [-5.82, 4.36, 31.07], [-6.7, 6.85, 31.06], [-4.95, 5.58, 28.85], [-5.83, 0.63, 28.86], [-3.21, 0.66, 28.93], [-4.89, 1.9, 26.53], [-5.83, 4.19, 26.54], [-6.58, 6.83, 26.56]], "relaxed_positions_A": [[-1.9, 0.11, 7.03], [-3.59, 3.63, 7.11], [-5.14, 5.65, 7.62], [-2.55, 1.99, 8.0], [-5.62, 7.35, 8.06], [-5.09, 3.82, 8.1], [-2.82, 5.68, 7.94], [-0.11, 1.84, 8.23], [-1.51, 4.01, 8.98], [-1.42, 6.98, 9.42], [-4.2, 3.96, 9.68], [-4.08, 7.17, 9.41], [-2.72, 1.87, 10.23], [-0.19, 5.56, 10.62], [-2.64, 7.4, 10.67], [-2.63, 3.71, 10.67], [-5.05, 1.84, 10.67], [-2.56, 5.53, 11.12], [-1.08, 3.4, 11.71], [-1.15, 0.36, 11.82], [-3.72, 3.37, 12.19], [-3.79, 0.31, 12.12], [-5.2, 5.55, 12.86], [-2.42, 1.85, 13.21], [-5.28, 0.0, 13.26], [-5.28, 3.7, 13.26], [-2.85, 5.55, 13.31], [-0.08, 1.85, 13.66], [-1.51, 4.0, 14.38], [-1.51, 7.1, 14.38], [-4.15, 4.0, 14.75], [-4.15, 7.1, 14.75], [-2.72, 1.85, 15.47], [-0.22, 5.55, 15.82], [-2.64, 0.0, 15.87], [-2.64, 3.7, 15.87], [-5.06, 1.85, 15.92], [-2.56, 5.55, 16.26], [-1.13, 3.4, 16.98], [-1.13, 0.3, 16.98], [-3.77, 3.4, 17.35], [-3.77, 0.3, 17.35], [-5.2, 5.55, 18.08], [-2.42, 1.85, 18.42], [-5.28, 0.0, 18.47], [-5.28, 3.7, 18.47], [-2.85, 5.55, 18.52], [-0.08, 1.85, 18.87], [-1.57, 3.99, 19.51], [-1.54, 7.12, 19.56], [-4.19, 3.96, 20.01], [-4.17, 7.12, 20.01], [-2.8, 1.85, 20.71], [-0.27, 5.57, 20.94], [-2.66, 0.02, 21.1], [-2.65, 3.67, 21.07], [-5.11, 1.87, 21.14], [-2.66, 5.53, 21.42], [-1.04, 3.49, 21.92], [-1.12, 0.17, 22.09], [-3.79, 3.41, 22.78], [-3.76, 0.31, 22.71], [-5.22, 5.59, 23.53], [-2.34, 1.87, 24.0], [-5.25, 0.07, 23.7], [-5.44, 3.67, 23.8], [-2.74, 5.49, 23.68], [-0.02, 1.85, 23.73], [-1.51, 3.9, 24.44], [-1.47, 7.11, 24.64], [-7.18, 0.11, 7.03], [-8.87, 3.63, 7.11], [-10.42, 5.65, 7.62], [-7.83, 1.99, 8.0], [-0.34, 7.35, 8.06], [-10.37, 3.82, 8.1], [-8.1, 5.68, 7.94], [-5.38, 1.84, 8.23], [-6.79, 4.01, 8.98], [-6.7, 6.98, 9.42], [-9.48, 3.96, 9.68], [-9.36, 7.17, 9.41], [-8.0, 1.87, 10.23], [-5.47, 5.56, 10.62], [-7.92, 7.4, 10.67], [-7.91, 3.71, 10.67], [-10.33, 1.84, 10.67], [-7.84, 5.53, 11.12], [-6.36, 3.4, 11.71], [-6.43, 0.36, 11.82], [-9.0, 3.37, 12.19], [-9.07, 0.31, 12.12], [-10.47, 5.55, 12.86], [-7.7, 1.85, 13.21], [0.0, 0.0, 13.26], [0.0, 3.7, 13.26], [-8.13, 5.55, 13.31], [-5.36, 1.85, 13.66], [-6.79, 4.0, 14.38], [-6.79, 7.1, 14.38], [-9.43, 4.0, 14.75], [-9.43, 7.1, 14.75], [-8.0, 1.85, 15.47], [-5.49, 5.55, 15.82], [-7.92, 0.0, 15.87], [-7.92, 3.7, 15.87], [-10.34, 1.85, 15.92], [-7.84, 5.55, 16.26], [-6.41, 3.4, 16.98], [-6.41, 0.3, 16.98], [-9.05, 3.4, 17.35], [-9.05, 0.3, 17.35], [-10.47, 5.55, 18.08], [-7.7, 1.85, 18.42], [0.0, 0.0, 18.47], [0.0, 3.7, 18.47], [-8.13, 5.55, 18.52], [-5.36, 1.85, 18.87], [-6.76, 4.01, 19.61], [-6.74, 7.11, 19.64], [-9.41, 3.99, 19.98], [-9.39, 7.1, 19.91], [-7.92, 1.87, 20.68], [-5.45, 5.52, 21.08], [-7.9, 0.01, 21.07], [-7.88, 3.7, 21.11], [-10.31, 1.8, 21.13], [-7.76, 5.56, 21.45], [-6.36, 3.45, 22.25], [-6.49, 0.31, 22.44], [-8.94, 3.44, 22.69], [-9.06, 0.31, 22.42], [-10.35, 5.51, 23.19], [-8.09, 1.77, 23.99], [-10.53, 7.35, 23.57], [-0.09, 3.7, 23.44], [-8.07, 5.59, 23.67], [-5.32, 1.82, 24.4], [-7.04, 3.86, 24.92], [-9.11, 7.24, 24.77], [-1.38, 6.82, 48.63], [-2.28, 1.87, 48.57], [-3.14, 4.38, 49.02], [-1.41, 3.08, 46.65], [-2.26, 5.58, 46.6], [-3.18, 0.61, 46.5], [-1.39, 6.81, 44.34], [-2.28, 1.86, 44.35], [-3.15, 4.35, 44.39], [-1.4, 3.09, 42.17], [-2.28, 5.56, 42.17], [-10.2, 5.58, 42.17], [-4.92, 1.86, 39.96], [-2.28, 1.85, 39.96], [-3.16, 4.34, 39.96], [-1.4, 3.09, 37.75], [-2.28, 5.56, 37.75], [-10.2, 5.58, 37.75], [-1.4, 6.8, 35.54], [-2.28, 1.85, 35.54], [-3.16, 4.34, 35.54], [-1.4, 3.09, 33.33], [-2.28, 5.56, 33.33], [-10.2, 5.58, 33.32], [-1.39, 6.8, 31.12], [-2.29, 1.86, 31.14], [-3.16, 4.34, 31.14], [-1.42, 3.11, 28.94], [-2.29, 5.57, 28.96], [-10.21, 5.59, 28.88], [-1.37, 6.99, 26.68], [-2.35, 1.88, 26.91], [-3.16, 4.42, 26.7], [-8.42, 4.35, 48.63], [-9.31, 6.8, 48.57], [-10.17, 1.91, 49.02], [-8.45, 0.61, 46.65], [-9.3, 3.11, 46.6], [-10.21, 5.55, 46.5], [-8.43, 4.34, 44.34], [-9.32, 6.79, 44.35], [-10.19, 1.88, 44.39], [-8.44, 0.63, 42.17], [-9.32, 3.09, 42.17], [-6.68, 3.11, 42.17], [-1.4, 6.8, 39.96], [-9.32, 6.79, 39.96], [-10.2, 1.87, 39.96], [-8.44, 0.63, 37.75], [-9.32, 3.09, 37.75], [-6.68, 3.11, 37.75], [-8.44, 4.33, 35.54], [-9.32, 6.79, 35.54], [-10.2, 1.87, 35.54], [-8.44, 0.63, 33.33], [-9.32, 3.09, 33.33], [-6.68, 3.11, 33.32], [-8.43, 4.34, 31.11], [-9.32, 6.8, 31.1], [-10.18, 1.88, 31.11], [-8.44, 0.62, 28.85], [-9.27, 3.13, 28.94], [-6.63, 3.05, 28.93], [-8.32, 4.32, 26.8], [-9.27, 6.76, 26.61], [-10.2, 2.05, 26.71], [-4.9, 1.88, 48.63], [-5.79, 4.33, 48.57], [-6.65, 6.85, 49.02], [-4.93, 5.54, 46.65], [-5.78, 0.64, 46.6], [-6.69, 3.08, 46.5], [-4.91, 1.87, 44.34], [-5.8, 4.33, 44.35], [-6.67, 6.82, 44.39], [-4.92, 5.56, 42.17], [-5.8, 0.62, 42.17], [-3.16, 0.64, 42.17], [-8.44, 4.33, 39.96], [-5.8, 4.32, 39.96], [-6.68, 6.81, 39.96], [-4.92, 5.56, 37.75], [-5.8, 0.62, 37.75], [-3.16, 0.64, 37.75], [-4.92, 1.86, 35.54], [-5.8, 4.32, 35.54], [-6.68, 6.81, 35.54], [-4.92, 5.56, 33.33], [-5.8, 0.62, 33.33], [-3.16, 0.64, 33.32], [-4.92, 1.85, 31.13], [-5.8, 4.32, 31.12], [-6.68, 6.81, 31.11], [-4.95, 5.52, 28.92], [-5.83, 0.58, 28.89], [-3.21, 0.61, 28.95], [-4.87, 1.91, 26.57], [-5.82, 4.18, 26.65], [-6.52, 6.8, 26.6]], "largest_force_eV_per_A": 0.071}, "notes_on_the_results": {"warnings": ["GdAlO₃'s bare levels, and so the dipole, are those of its partly filled plane, and may be far from a real surface's. So may the line-up, where the crystals hardly bond.", "Alone, the slab of ZrCoBi has states deep in its gap, as a face that isn't fully reconstructed does. Its bare levels, the dipole and the work may therefore be far from a real surface's, and so may the line-up where the crystals hardly bond.", "The joined cell has next to no gap in r²SCAN, so the offsets depend on how the states there are filled.", "The joined cell has rearranged, moving an atom of O in GdAlO₃ by 2.7 Å, and another search could end elsewhere.", "Alone, the slab of GdAlO₃ has rearranged, moving an atom of O by 2.6 Å, much as in the joined cell. Its bare levels are that slab's, and the work is measured against it."]}, "run_times": ["structure search with the learned potential PET-MAD and D3 (239 atoms): 987 s on 16 vCPUs (AMD EPYC).", "r²SCAN+rVV10 potentials and edges of a bulk crystal in our DFT code (20 atoms): 5 s on 16 vCPUs (AMD EPYC).", "HSE06 band edges of a bulk crystal in our DFT code (20 atoms): 28 s on 16 vCPUs (AMD EPYC).", "r²SCAN+rVV10 potentials and edges of a bulk crystal in our DFT code (3 atoms): 6 s on 16 vCPUs (AMD EPYC).", "HSE06 band edges of a bulk crystal in our DFT code (3 atoms): 12 s on 16 vCPUs (Intel Xeon).", "r²SCAN+rVV10 relaxation of a slab in our DFT code, 7 runs (140 to 239 atoms): 402 to 9,279 s each on 16 vCPUs (AMD EPYC, Intel Xeon).", "r²SCAN+rVV10 single point of a slab in our DFT code, 4 runs (140 to 239 atoms): 150 to 14,068 s each on 16 vCPUs (AMD EPYC, Intel Xeon).", "r²SCAN+rVV10 relaxation of a slab in our DFT code (99 atoms): 177 s on 16 vCPUs (Intel Xeon).", "r²SCAN+rVV10 single point of a slab in our DFT code (99 atoms): 92 s on 16 vCPUs (Intel Xeon)."]}